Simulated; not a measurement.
{"formula": "Cs3NaOs2O9", "space_group": "P6_3/mmc", "property": "Bader charges", "method": {"name": "r²SCAN, with Bader's analysis of the density", "program": "our DFT code", "known_error": "In our tests on over 100 crystals, our DFT code's and VASP's mean charges of an element differed by 0.01 e in the median, and by about 0.3 e at most, in perchlorates, where our DFT code's match a calculation with all the electrons."}, "notes": ["Sites are numbered by element in the order of the structure's list, and are given only where an element's atoms differ by 0.05 e or more.", "A Bader charge is not an oxidation state: in a salt it's usually smaller, and in an alloy it also counts how the atoms share the space.", "Our own script averages the atoms' charges, and gives any maximum of the density on a bond between two like atoms of a non-metal or metalloid to those atoms.", "The values leave out spin–orbit coupling.", "The remaining notes are on the crystal's structure and ground state.", "The ground state's band edges weren't searched for again with spin–orbit coupling, so its gap with that may be too wide. The ground state's two gaps alone don't show whether spin–orbit coupling has inverted the bands.", "The magnetic orders were compared without spin–orbit coupling, which is strong on Os, and can change which is lowest.", "r²SCAN can choose the wrong magnetic order, or give one to a crystal that really has none."], "caution": "The crystal's structure or ground state is in some doubt; see the notes after the results.", "structure": {"cell": {"a": 6.352, "c": 14.644}, "sites": [["Cs", "2b", 0, 0, 0.25], ["Cs", "4f", "1/3", "2/3", 0.1018], ["Na", "2a", 0, 0, 0], ["Os", "4f", "1/3", "2/3", 0.652], ["O", "6h", 0.5397, 0.0794, 0.25], ["O", "12k", 0.1908, 0.3816, 0.5925]], "relaxed_in": "r²SCAN", "starting_structure": "a guess, made by putting other elements into another crystal's structure, and relaxing or resizing it with learned potentials"}, "values": {"mean_charges_e": {"Cs": 0.89, "Na": 0.91, "Os": 2.69, "O": -1.0}, "charges_of_unlike_sites_e": {"O1": -1.07, "O2": -0.96}, "mean_basin_volumes_Å3": {"Cs": 31.3, "Na": 9.1, "Os": 9.6, "O": 14.9}}, "ground_state": {"method": "r²SCAN", "program": "our DFT code", "energy_above_hull_meV_per_atom": 0, "magnetic_order": "antiferromagnetic"}, "notes_on_the_results": {"notes": ["The remaining notes are on the crystal's structure and ground state.", "Without a U, the gap in r²SCAN of a compound with moments on an open d shell can be several times too narrow."]}, "run_times": {"this_property": ["Our DFT code, r²SCAN single point with Bader charges (60 atoms, 54 k-points, spin-polarised): 2.3 min on 16 vCPUs (Intel Xeon)."]}}